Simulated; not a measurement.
{"formula": "CaRh6Ge3Si", "space_group": "P-6m2", "property": "plasma frequency and Fermi velocity", "method": {"name": "r²SCAN", "program": "The DFT code and BoltzTraP2 26.3.1", "known_error": "In our tests on 28 metals, its plasma frequencies missed the measured ones by 13% in the median and were mostly too high, most of all in the magnets Fe and FeSn, at 1.7 and 2.6 times the measured."}, "notes": ["BoltzTraP2 interpolated the bands from 273 irreducible k-points. The sums over the Fermi surface are at 300 K, without spin–orbit coupling. The plasma frequency is Drude's, unscreened. All electrons are taken to have one mean free path λ, which isn't calculated. Correlations that make electrons heavier are left out."], "structure": {"cell": {"a": 7.123, "c": 3.785}, "sites": [["Ca", "1a", 0, 0, 0], ["Rh", "3j", 0.5311, 0.4689, 0], ["Rh", "3k", 0.2033, 0.7967, 0.5], ["Ge", "3k", 0.8032, 0.1968, 0.5], ["Si", "1c", "1/3", "2/3", 0]], "relaxed_in": "r²SCAN", "starting_structure": "a guess, made by putting other elements into another crystal's structure, and relaxing or resizing it with learned potentials"}, "values": {"plasma_frequency_eV": 3.24, "rms_fermi_velocity_1e5_m_per_s": 3.82, "resistivity_times_mean_free_path_1e-16_ohm_m2": 20.4, "lowest_plasma_frequency_eV": 3.17, "highest_plasma_frequency_eV": 3.36, "resistivity_times_mean_free_path_along_best_axis_1e-16_ohm_m2": 20.4, "resistivity_times_mean_free_path_along_worst_axis_1e-16_ohm_m2": 20.5}, "ground_state": {"method": "r²SCAN", "program": "dft", "energy_above_hull_meV_per_atom": 0, "magnetic_order": "none"}, "notes_on_the_results": {"notes": ["The plasma frequency is 3.17 eV in the ab plane and 3.36 along c, with a root mean square of 3.24. On their own k-mesh, these sums have 0.41 states per eV and atom at the Fermi level.", "The resistivity times λ is 20.4 × 10⁻¹⁶ Ω m² in the ab plane and 20.5 along c, with a harmonic mean of 20.4."]}, "run_times": {"this_property": ["r²SCAN single point with band energies (11 atoms, 396 k-points, bands at 56 k-points): 30 s on 4 vCPUs (AMD EPYC).", "r²SCAN single point with band energies, 4 runs (11 atoms, 396 k-points): from 11 s (bands at 108 k-points) to 30 s (bands at 320 k-points) on 16 vCPUs (AMD EPYC), summing to 96 s.", "BoltzTraP2, band interpolation and Boltzmann transport, 3 runs (11 atoms): from 4 s (6 bands, 56 irreducible k-points) to 5 s (6 bands, 273 irreducible k-points) on 4 vCPUs (AMD EPYC), summing to 13 s.", "Together these used 28 vCPU-minutes."]}}